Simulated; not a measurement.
{"series": "Wet etching by HF₂⁻ with NH₄⁺, with 3 further water molecules: M(OH)₃–M′H₃", "what_changes": "the elements M and M′", "about": "These values are gathered from the members' own records, and the series may have further members that aren't given here. A pair of members is compared in the methods that have both. The methods disagree on it if two put it in opposite orders, each by more than any stated margin, and it's otherwise too close to tell if one is within that margin. Signs are counted likewise. A percentage is null where the mean size is within the margin. Agreement between methods doesn't show that they're right.", "quantities": [{"quantity": "the free-energy barrier at 25 °C, in kJ/mol, as the largest rise from the separate reactants, their complex or an intermediate", "methods_and_checks": ["Each cluster is a free molecule, whose name gives the bond that breaks after a dash, or as atoms 1 and 2 of its SMILES, and one step's rate isn't a film's etch rate. The functionals' values are def2-TZVPD single points by PySCF 2.15.1, in SMD water unless another continuum is named, on B3LYP-D4's structures, which a learned potential proposed, and with B3LYP-D4's vibrations. Any CCSD(T) is Psi4 1.11's DLPNO, with MP2's correction to the basis limit and ωB97M-V's solvation. The separate reactants are the cluster alone, and the etchant with its waters, each at 1 mol/L but for water, which is pure. Every method's barrier is along the path whose top is the lowest found by ωB97M-V, though it may start from a minimum beside that path, and every method's highest free energy is on that same path, which needn't be the lowest by the other methods. These calculations missed their check against measurements. ωB97M-V's barriers are 13 kJ/mol (17%) off on average for molecules in water, and order 49 of 53 clearly different pairs rightly, but its differences are about as far off as the measured ones are large. Against films' etch rates it's 27 kJ/mol (30%) off for Si, Ge and their compounds, and 44 (54%) too low for metals' oxides. It orders only 24 of 35 clear pairs of films rightly, and wrongly makes nitride faster than silica in dilute HF, and Ge slower than Si in H₂O₂.", "The etchant's parts start together, and the cost of bringing them together from a dilute bath is left out."], "members": [{"member": "Si(OH)₃–SiH₃", "note": "Associative. Its zero leaves out the coming together of HF₂⁻ and NH₄⁺ from a dilute bath, whose free energy is +11 kJ/mol by ωB97M-V at 1 mol/L, from three waters round each.", "ωB97M-V": 73.9, "PBE0-D3(BJ)": 81.7, "r²SCAN-D4": 71.6, "LC-ωPBE-D3(BJ)": 99.4, "ωB97M-V in C-PCM": 83.0}, {"member": "Si(OH)₃–GeH₃", "note": "Associative. Its zero leaves out the coming together of HF₂⁻ and NH₄⁺ from a dilute bath, whose free energy is +11 kJ/mol by ωB97M-V at 1 mol/L, from three waters round each.", "ωB97M-V": 41.5, "PBE0-D3(BJ)": 44.8, "r²SCAN-D4": 40.0, "LC-ωPBE-D3(BJ)": 61.1, "ωB97M-V in C-PCM": 49.3}, {"member": "Ge(OH)₃–SiH₃", "note": "Associative. Its zero leaves out the coming together of HF₂⁻ and NH₄⁺ from a dilute bath, whose free energy is +11 kJ/mol by ωB97M-V at 1 mol/L, from three waters round each. Its record lists a doubt.", "ωB97M-V": 162.2, "PBE0-D3(BJ)": 155.1, "r²SCAN-D4": 147.9, "LC-ωPBE-D3(BJ)": 175.9, "ωB97M-V in C-PCM": 166.7}, {"member": "Ge(OH)₃–GeH₃", "note": "Associative. Its zero leaves out the coming together of HF₂⁻ and NH₄⁺ from a dilute bath, whose free energy is +11 kJ/mol by ωB97M-V at 1 mol/L, from three waters round each.", "ωB97M-V": 148.1, "PBE0-D3(BJ)": 144.3, "r²SCAN-D4": 139.7, "LC-ωPBE-D3(BJ)": 163.0, "ωB97M-V in C-PCM": 139.4}], "agreement": {"margin": 4.0, "all methods": {"on_each_member's_sign": {"agree": 4, "disagree": 0}, "on_each_pair's_order": {"agree": 6, "disagree": 0}}, "PBE0-D3(BJ) against ωB97M-V": {"on_each_member's_sign": {"agree": 4, "disagree": 0}, "on_each_pair's_order": {"agree": 6, "disagree": 0}, "mean_difference": 0.05, "mean_absolute_difference_as_percent_of_the_mean_size": 5.2, "mean_absolute_difference_in_changes_between_members_as_percent_of_their_mean_size": 11.9}, "r²SCAN-D4 against ωB97M-V": {"on_each_member's_sign": {"agree": 4, "disagree": 0}, "on_each_pair's_order": {"agree": 6, "disagree": 0}, "mean_difference": -6.62, "mean_absolute_difference_as_percent_of_the_mean_size": 6.2, "mean_absolute_difference_in_changes_between_members_as_percent_of_their_mean_size": 10.2}, "LC-ωPBE-D3(BJ) against ωB97M-V": {"on_each_member's_sign": {"agree": 4, "disagree": 0}, "on_each_pair's_order": {"agree": 6, "disagree": 0}, "mean_difference": 18.4, "mean_absolute_difference_as_percent_of_the_mean_size": 17.3, "mean_absolute_difference_in_changes_between_members_as_percent_of_their_mean_size": 9.2}, "ωB97M-V in C-PCM against ωB97M-V": {"on_each_member's_sign": {"agree": 4, "disagree": 0}, "on_each_pair's_order": {"agree": 6, "disagree": 0}, "mean_difference": 3.18, "mean_absolute_difference_as_percent_of_the_mean_size": 7.1, "mean_absolute_difference_in_changes_between_members_as_percent_of_their_mean_size": 13.0}}}, {"quantity": "the path's highest free energy above the separate reactants at 25 °C, in kJ/mol", "methods_and_checks": ["Each cluster is a free molecule, whose name gives the bond that breaks after a dash, or as atoms 1 and 2 of its SMILES, and one step's rate isn't a film's etch rate. The functionals' values are def2-TZVPD single points by PySCF 2.15.1, in SMD water unless another continuum is named, on B3LYP-D4's structures, which a learned potential proposed, and with B3LYP-D4's vibrations. Any CCSD(T) is Psi4 1.11's DLPNO, with MP2's correction to the basis limit and ωB97M-V's solvation. The separate reactants are the cluster alone, and the etchant with its waters, each at 1 mol/L but for water, which is pure. Every method's barrier is along the path whose top is the lowest found by ωB97M-V, though it may start from a minimum beside that path, and every method's highest free energy is on that same path, which needn't be the lowest by the other methods. These calculations missed their check against measurements. ωB97M-V's barriers are 13 kJ/mol (17%) off on average for molecules in water, and order 49 of 53 clearly different pairs rightly, but its differences are about as far off as the measured ones are large. Against films' etch rates it's 27 kJ/mol (30%) off for Si, Ge and their compounds, and 44 (54%) too low for metals' oxides. It orders only 24 of 35 clear pairs of films rightly, and wrongly makes nitride faster than silica in dilute HF, and Ge slower than Si in H₂O₂.", "The etchant's parts start together, and the cost of bringing them together from a dilute bath is left out."], "members": [{"member": "Si(OH)₃–SiH₃", "ωB97M-V": 73.9, "PBE0-D3(BJ)": 81.7, "r²SCAN-D4": 71.6, "LC-ωPBE-D3(BJ)": 99.4, "ωB97M-V in C-PCM": 83.0}, {"member": "Si(OH)₃–GeH₃", "ωB97M-V": 41.5, "PBE0-D3(BJ)": 44.8, "r²SCAN-D4": 40.0, "LC-ωPBE-D3(BJ)": 61.1, "ωB97M-V in C-PCM": 49.3}, {"member": "Ge(OH)₃–SiH₃", "ωB97M-V": 162.2, "PBE0-D3(BJ)": 155.1, "r²SCAN-D4": 147.9, "LC-ωPBE-D3(BJ)": 175.9, "ωB97M-V in C-PCM": 166.7}, {"member": "Ge(OH)₃–GeH₃", "ωB97M-V": 148.1, "PBE0-D3(BJ)": 144.3, "r²SCAN-D4": 139.7, "LC-ωPBE-D3(BJ)": 163.0, "ωB97M-V in C-PCM": 139.4}], "agreement": {"margin": 4.0, "all methods": {"on_each_member's_sign": {"agree": 4, "disagree": 0}, "on_each_pair's_order": {"agree": 6, "disagree": 0}}, "PBE0-D3(BJ) against ωB97M-V": {"on_each_member's_sign": {"agree": 4, "disagree": 0}, "on_each_pair's_order": {"agree": 6, "disagree": 0}, "mean_difference": 0.05, "mean_absolute_difference_as_percent_of_the_mean_size": 5.2, "mean_absolute_difference_in_changes_between_members_as_percent_of_their_mean_size": 11.9}, "r²SCAN-D4 against ωB97M-V": {"on_each_member's_sign": {"agree": 4, "disagree": 0}, "on_each_pair's_order": {"agree": 6, "disagree": 0}, "mean_difference": -6.62, "mean_absolute_difference_as_percent_of_the_mean_size": 6.2, "mean_absolute_difference_in_changes_between_members_as_percent_of_their_mean_size": 10.2}, "LC-ωPBE-D3(BJ) against ωB97M-V": {"on_each_member's_sign": {"agree": 4, "disagree": 0}, "on_each_pair's_order": {"agree": 6, "disagree": 0}, "mean_difference": 18.4, "mean_absolute_difference_as_percent_of_the_mean_size": 17.3, "mean_absolute_difference_in_changes_between_members_as_percent_of_their_mean_size": 9.2}, "ωB97M-V in C-PCM against ωB97M-V": {"on_each_member's_sign": {"agree": 4, "disagree": 0}, "on_each_pair's_order": {"agree": 6, "disagree": 0}, "mean_difference": 3.18, "mean_absolute_difference_as_percent_of_the_mean_size": 7.1, "mean_absolute_difference_in_changes_between_members_as_percent_of_their_mean_size": 13.0}}}]}